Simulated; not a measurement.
{"subject": "Segregation of B to the Σ9 (114)[1-10] symmetric tilt boundary of Mo (bcc)", "series": ["Guests at the Σ9 (114)[1-10] symmetric tilt boundary of Mo (bcc), in which the guest changes", "B at the grain boundaries of Mo (bcc), in which the boundary changes", "B at the Σ9 (114)[1-10] symmetric tilt boundary of bcc metals, in which the host changes"], "method": "Plane-wave PAW r²SCAN, at a cutoff of 450 eV, with no spin–orbit coupling, zero-point energy or entropy. The periodic cell has 144 sites and one guest for every 0.84 nm² of the boundary, 8.9 Å from its images. Its size is fixed, and its second boundary, whose atoms are held, is 13.6 Å away. The learned potential PET-MAD proposed forms at the boundary from 68 starts. r²SCAN relaxed 4 of those forms, mostly the likeliest to be lowest. The perfect crystal, in a cell of 128 sites, was searched likewise. The starts had the guest both on sites and in holes, and an atom that it replaces goes to the perfect crystal. A guest beside a vacancy wasn't tried, and a large one may lie lower there. Relaxations ran to 0.015 eV/Å, looser than the program's default, on 5 k-points with a Gaussian smearing of 0.25 eV. Each energy is a single point on 24 k-points, at a smearing of 0.15 eV, with a search for lower electronic states, extrapolated to no smearing. In those the program solves a few k-points and interpolates to the rest, which isn't its default, and the search's trials take a coarser mesh. The other cells' meshes are about as dense. The other methods are such single points on r²SCAN's lowest structures, scaled to their own volume of Mo: PBEsol (300 eV, lengths × 0.9932) and RPBE (300 eV, lengths × 1.008). Neighbours are an element's atoms up to 1.25 times as far as its nearest. A segregation energy is a form's energy less that of the guest's lowest form in the perfect crystal, so a negative one means that the boundary binds it. Whether the guest would dissolve or precipitate isn't tested.", "known_errors": "In our tests on 14 cases in metals, twice the area moved the lowest segregation energy by 0.04 eV on average (6% of the mean size, and at most 0.20 eV), and the change in the work of separation by 0.05 eV on average (5% of the mean size, and at most 0.39 eV). Harder searches on other potentials found a form over 0.05 eV lower, in the bulk or at the boundary, in none of 40 random cases, and on the faces in 1 of 40.", "lab_check": "This sort missed its lab check, of segregation energies in metals. Differences between guests' enthalpies in one metal were off by 0.43 eV, or 139% of their measured size. The median of three of our higher-energy boundaries stood for a polycrystal. Ours is the lowest site's energy at 0 K, while a measurement is made hot, and averages over many sites.", "clean_boundary": {"method": "r²SCAN", "crystal": "bcc", "sigma": 9, "disorientation_deg": 38.94, "energy_J_m2": 2.092, "excess_volume_A": 0.28, "work_of_separation_J_m2": 4.62, "roomiest_hole_radius_A": 2.16, "roomiest_hole_radius_in_the_bulk_A": 1.76, "repeat_in_coincidence_cells": 1, "found_by": "A search of 4,079 trials on interatomic potentials, ranked by the learned PET-MAD, varied the grains' slide, the boundary's number of atoms and its repeat, at the crystal's composition. r²SCAN relaxed the lowest candidates, and this is the lowest of those that ended soundly, or the simplest that ties with it."}, "in_the_perfect_crystal": [{"form": "interstitial", "r²SCAN": {"nearest_site_of_the_clean_cell_A": 1.58, "guest_to_neighbours_A": {"Mo": [1.98, 1.98, 2.2, 2.2, 2.21, 2.21]}, "guest_Voronoi_volume_A3": 9.6, "largest_move_of_the_host_A": 0.41, "guest_Bader_charge_e": -1.09}}, {"form": "in place of Mo", "r²SCAN": {"site_without_the_guest": {"neighbours": "14 Mo at a mean 2.91 Å", "Voronoi_volume_A3": 15.6}, "guest_off_that_site_A": 0.5, "guest_to_neighbours_A": {"Mo": [2.45, 2.45, 2.45, 2.46, 2.62, 3.02, 3.02, 3.03, 3.03]}, "guest_Voronoi_volume_A3": 14.9, "largest_move_of_the_host_A": 0.05, "guest_Bader_charge_e": -0.77, "above_the_lowest_eV": 0.35}}], "at_the_boundary": [{"form": "interstitial, on the plane", "such_places_per_nm2": 4.75, "r²SCAN": {"nearest_site_of_the_clean_cell_A": 2.1, "guest_to_neighbours_A": {"Mo": [2.25, 2.25, 2.25, 2.26, 2.27, 2.27, 2.3]}, "guest_Voronoi_volume_A3": 10.6, "largest_move_of_the_host_A": 0.15, "guest_Bader_charge_e": -1.12, "segregation_energy_eV": -3.45}}, {"form": "interstitial, 1.5 Å from the plane", "such_places_per_nm2": 4.75, "r²SCAN": {"nearest_site_of_the_clean_cell_A": 1.86, "guest_to_neighbours_A": {"Mo": [2.11, 2.17, 2.23, 2.27, 2.27, 2.27]}, "guest_Voronoi_volume_A3": 11.1, "largest_move_of_the_host_A": 0.26, "guest_Bader_charge_e": -1.04, "segregation_energy_eV": -2.54}}, {"form": "interstitial, 1.7 Å from the plane", "such_places_per_nm2": 4.75, "r²SCAN": {"nearest_site_of_the_clean_cell_A": 1.46, "guest_to_neighbours_A": {"Mo": [2.11, 2.17, 2.23, 2.27, 2.27, 2.27]}, "guest_Voronoi_volume_A3": 11.1, "largest_move_of_the_host_A": 0.66, "guest_Bader_charge_e": -1.04, "segregation_energy_eV": -2.48}}], "lowest_form": {"segregation_energy_eV": {"r²SCAN": -3.45, "PBEsol": -3.46, "RPBE": -3.19}, "agreement": "The methods agree on the sign. In r²SCAN, PBEsol and RPBE the boundary binds the guest. They span 0.27 eV, or 8% of the largest."}, "cohesion": {"method": "The cell is parted at the weakest cut that was found for the clean boundary (others may be as weak) by 13 Å of vacuum, with a dipole correction, and relaxed. The change in the work of separation is the guest's energy on the faces less that in its lowest form at the boundary (Rice and Wang's measure), so a positive one strengthens it and a negative one embrittles it. This is ideal brittle parting, with no plasticity, and it matters only as far as the guest gathers there. r²SCAN relaxed 2 of the potential's forms on the faces.", "lab_check": "This sort passed its lab check, of the sign of a guest's effect on cohesion in metals. Most of those measurements are loose, and the size of the change is unchecked.", "with_the_guest_in_its_lowest_form_on_or_just_under_either_face": {"form": "in place of Mo, 0.7 Å beneath the outermost plane of a face, though open to the vacuum", "r²SCAN": {"site_without_the_guest": {"neighbours": "5 Mo at a mean 2.65 Å"}, "guest_off_that_site_A": 0.67, "guest_to_neighbours_A": {"Mo": [2.22, 2.24, 2.3, 2.3, 2.35]}, "largest_move_of_the_host_A": 0.09, "guest_Bader_charge_e": -0.99, "change_in_work_function_eV": 0.01, "segregation_energy_eV": -3.0}, "change_in_work_of_separation_eV_per_guest": {"r²SCAN": 0.45, "PBEsol": 0.55, "RPBE": 0.51}, "at_this_coverage": {"r²SCAN": {"J_m2": 0.09, "percent_of_the_clean_work": 1.9}}, "agreement": "The methods agree on the sign. In r²SCAN, PBEsol and RPBE it raises the work of separation of the boundary. They span 0.10 eV, or 18% of the largest."}, "with_the_guest_left_where_that_cut_finds_it": {"form": "added, in the outermost plane of a face", "r²SCAN": {"guest_to_neighbours_A": {"Mo": [2.23, 2.28, 2.28, 2.28, 2.36]}, "largest_move_of_the_host_A": 0.23, "guest_Bader_charge_e": -0.92, "change_in_work_function_eV": 0.1, "segregation_energy_eV": -2.97}, "change_in_work_of_separation_eV_per_guest": {"r²SCAN": 0.48, "PBEsol": 0.58, "RPBE": 0.55}, "at_this_coverage": {"r²SCAN": {"J_m2": 0.09, "percent_of_the_clean_work": 2.0}}, "agreement": "The methods agree on the sign. In r²SCAN, PBEsol and RPBE it raises the work of this parting, which isn't the easiest. They span 0.10 eV, or 17% of the largest."}}, "structure": {"about": "The lowest form at the boundary, relaxed in r²SCAN, in Å, from the guest outwards. The boundary is normal to z.", "cell": [[8.912, 0.0, 0.0], [0.0, 9.452, 0.0], [0.0, 0.0, 27.294]], "atoms": "B 0.00 0.00 0.00; Mo 2.23 0.17 0.17; Mo -2.23 0.17 0.17; Mo 0.00 0.72 2.13; Mo 0.00 0.77 -2.13; Mo 0.00 -1.81 -1.37; Mo 0.00 2.27 0.00; Mo 0.00 -1.86 1.36; Mo -2.26 -2.47 -0.01; Mo 2.27 -2.47 -0.01; Mo -2.22 -1.29 -2.77; Mo 2.23 -1.29 -2.77; Mo -2.23 -1.36 2.77; Mo 2.23 -1.36 2.77; Mo -2.23 2.84 1.37; Mo 2.23 2.84 1.37; Mo -2.22 2.91 -1.36; Mo 2.23 2.91 -1.36; Mo -2.24 1.24 3.49; Mo 2.24 1.24 3.49; Mo -2.23 1.32 -3.48; Mo 0.00 -0.77 -4.27; Mo 2.24 1.32 -3.48; Mo 0.00 -0.85 4.28; Mo 0.00 3.38 2.77; Mo 0.00 3.45 -2.76; Mo 0.00 -4.50 0.15; Mo 0.00 -3.43 -3.49; Mo 0.00 -3.50 3.48; Mo -4.45 0.68 2.04; Mo -4.45 0.74 -2.07; Mo -4.45 -1.81 -1.37; Mo -4.45 2.28 -0.01; Mo -2.22 -3.99 -2.04; Mo 2.23 -3.99 -2.04; Mo -4.45 -1.89 1.38; Mo -2.22 -4.05 2.01; Mo 2.22 -4.05 2.01; Mo 0.00 1.78 4.99; Mo 0.00 1.86 -4.99; Mo -2.23 -0.24 -5.73; Mo 2.23 -0.24 -5.73; Mo -2.23 -0.33 5.73; Mo -2.23 -2.87 -4.97; Mo 2.23 -0.33 5.73; Mo 2.23 -2.87 -4.97; Mo -2.23 3.89 4.26; Mo 2.23 3.89 4.26; Mo -2.23 -2.96 4.97; Mo 2.23 -2.96 4.97; Mo -4.45 -0.75 -4.26; Mo -4.45 -0.84 4.27; Mo -2.23 3.97 -4.25; Mo -4.46 3.37 2.76; Mo 2.23 3.97 -4.25; Mo -4.45 3.44 -2.75; Mo 4.46 -4.53 0.12; Mo -4.45 -3.42 -3.47; Mo -4.46 -3.49 3.47; Mo 0.00 -2.36 -6.44; Mo 0.00 -2.44 6.45; Mo -4.45 1.77 4.98; Mo -4.45 1.86 -4.98; Mo -2.23 2.29 6.44; Mo 2.23 2.29 6.44; Mo -2.22 2.37 -6.44; Mo 2.23 2.37 -6.44; Mo 0.00 4.40 5.73; Mo 0.00 0.29 -7.23; Mo 0.00 0.20 7.24; Mo 0.00 4.49 -5.72; Mo -4.45 -2.36 -6.43; Mo -4.45 -2.44 6.44; Mo 0.00 2.81 7.95; Mo -2.22 -1.82 -7.94; Mo 2.23 -1.82 -7.94; Mo 0.00 2.91 -7.95; Mo -2.23 -1.91 7.94; Mo 2.23 -1.91 7.94; Mo -4.45 4.39 5.73; Mo -4.45 0.29 -7.23; Mo -4.45 0.20 7.24; Mo -4.45 4.48 -5.73; Mo -2.22 -4.44 -7.22; Mo 2.23 -4.44 -7.22; Mo -2.23 -4.53 7.23; Mo 2.23 -4.53 7.23; Mo -2.23 0.71 8.69; Mo 2.23 0.71 8.69; Mo -2.22 0.81 -8.70; Mo 2.23 0.81 -8.70; Mo 0.00 -1.31 -9.40; Mo 0.00 -1.41 9.41; Mo -4.45 2.82 7.94; Mo 0.00 -3.91 -8.70; Mo -4.45 2.91 -7.94; Mo 0.00 -4.02 8.69; Mo -2.23 3.32 9.41; Mo 2.23 3.32 9.41; Mo -2.23 3.42 -9.40; Mo 2.23 3.42 -9.40; Mo 0.00 1.25 10.20; Mo 0.00 1.35 -10.19; Mo -4.45 -1.31 -9.40; Mo -4.45 -1.41 9.41; Mo -4.45 -3.91 -8.70; Mo -4.45 -4.02 8.69; Mo -2.22 -3.38 -10.19; Mo 2.23 -3.38 -10.19; Mo -2.22 -3.48 10.20; Mo 2.23 -3.48 10.20; Mo -2.22 -0.78 -10.89; Mo 2.23 -0.78 -10.89; Mo -2.22 -0.88 10.91; Mo 2.23 -0.88 10.91; Mo -4.45 1.25 10.20; Mo -4.45 1.35 -10.19; Mo 0.00 3.85 10.91; Mo 0.00 3.95 -10.89; Mo -2.22 1.82 11.61; Mo 2.23 1.82 11.61; Mo 0.00 -2.91 11.61; Mo 0.00 -2.81 -11.66; Mo -2.23 1.91 -11.66; Mo 2.23 1.91 -11.66; Mo 0.00 -0.24 -12.28; Mo 0.00 -0.36 12.29; Mo -4.45 3.85 10.91; Mo -4.45 3.95 -10.89; Mo -4.45 -2.91 11.61; Mo -4.45 -2.81 -11.66; Mo -4.45 -0.24 -12.28; Mo -4.45 -0.36 12.29; Mo -2.22 4.37 12.29; Mo 2.23 4.37 12.29; Mo -2.22 4.48 -12.28; Mo 2.23 4.48 -12.28; Mo 0.00 2.36 -13.44; Mo -2.22 0.26 13.63; Mo 2.23 0.26 13.63; Mo -2.22 -2.37 -13.44; Mo 2.23 -2.37 -13.44; Mo 0.00 -4.46 13.63; Mo -4.45 2.36 -13.44; Mo -4.45 -4.46 13.63"}, "run_times": ["relaxations with the learned potential PET-MAD, which propose the guest's sites, 3 runs (128 to 144 atoms): 59 to 315 s each on 16 vCPUs (AMD EPYC).", "r²SCAN relaxation, 11 runs (128 to 145 atoms): 170 to 931 s each on 8 vCPUs (AMD EPYC).", "r²SCAN single point, with a search for lower electronic states, in the DFT code (128 atoms): 340 s on 16 vCPUs (AMD EPYC).", "r²SCAN single point, with a search for lower electronic states, in the DFT code, 4 runs (129 to 145 atoms): 31 to 109 s each on one H100.", "r²SCAN single point, with a search for lower electronic states, in the DFT code, 5 runs (128 to 145 atoms): 36 to 66 s each on one H200.", "PBEsol stresses of the perfect crystal, for its lattice, in the DFT code (1 atoms): 5 s on 16 vCPUs (AMD EPYC).", "PBEsol single point, with a search for lower electronic states, in the DFT code, 2 runs (129 to 145 atoms): 24 to 26 s each on one H200.", "PBEsol single point, with a search for lower electronic states, in the DFT code, 2 runs (128 to 144 atoms): 144 to 545 s each on 16 vCPUs (AMD EPYC).", "RPBE stresses of the perfect crystal, for its lattice, in the DFT code (1 atoms): 4 s on 16 vCPUs (AMD EPYC).", "RPBE single point, with a search for lower electronic states, in the DFT code, 2 runs (129 to 145 atoms): 24 to 38 s each on one H100.", "RPBE single point, with a search for lower electronic states, in the DFT code, 3 runs (128 to 144 atoms): 100 to 686 s each on 16 vCPUs (AMD EPYC, Intel Xeon).", "PBEsol single point, with a search for lower electronic states, in the DFT code, 3 runs (144 to 145 atoms): 27 to 34 s each on one H100.", "RPBE single point, with a search for lower electronic states, in the DFT code, 2 runs (144 to 145 atoms): 26 to 27 s each on one H200.", "r²SCAN relaxation (144 atoms): 19 s on one H200.", "r²SCAN relaxation, 4 runs (143 to 145 atoms): 18 to 23 s each on one H100.", "r²SCAN single point, with a search for lower electronic states, in the DFT code, in which at least one calculation stopped for want of memory, 2 runs: 162 to 354 s each on 16 vCPUs (AMD EPYC, Intel Xeon)."]}